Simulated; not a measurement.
{"property": "segregation of a dopant, solute or vacancy to a planar fault", "host": "Pt", "host_structure": "fcc", "fault": "intrinsic stacking fault on (1 1 1)", "guest": "interstitial N", "series": ["Interstitials at the intrinsic stacking fault on (1 1 1) in fcc Pt"], "definition": "A segregation energy is that of the cell with the guest at a site, less that with it at the reference, 9.7 Å from the fault's middle. A negative one means that the fault binds the guest.", "method": "r²SCAN, with plane waves and PAW, in a fixed periodic cell of 132 sites, in which the faults lie 25 Å apart and the guest 9.7 Å from its images. The learned potential PET-MAD, which knows no charge, relaxed 11 starts, in the empty spheres near the fault and far from it. r²SCAN relaxed every atom from 5 starts, among them the potential's lowest forms, keeping each start's symmetry. The plane waves faded out smoothly about a cutoff of 570 eV, with Gaussian smearing of 0.2 eV, and energies are taken to zero width. It was relaxed on 4×4×1 k-points, and its energy is on 7×7×2. The DFT code's search for lower electronic states ran on each final structure, on the coarser mesh, and included magnetic ones. PBEsol and RPBE repeated the main sites as single points on r²SCAN's structures, at 480 and 480 eV. The structures were scaled by 0.994 for PBEsol and 1.013 for RPBE, which brings the pure host to that functional's own volume. There is no spin–orbit coupling, and no vibration or temperature. Neighbours are listed out to 3.40 Å, or to 1.22 times the nearest one's distance if that is more.", "known_errors": "These segregation energies haven't been checked against measurements. Wider or longer cells, or denser k-meshes, moved the energies of ten substitutional solutes in nonmagnetic elemental metals by 0.005 eV (5%) on average, and at most by 0.02. Larger cells weren't tried in compounds. A search with three times the starts and no symmetry changed one of 13 cases drawn at random, none of them an interstitial, by over 0.01 eV. That was Ni in TiN, by 0.06, which can leave its site in several directions. A metal's expansion is an estimate, corrected by the finer mesh's stress and a guessed stiffness, and can differ by 0.05 Å from its relaxed structure's.", "segregation_energy_on_the_lowest_site_found_in_the_fault's_own_layers_eV": {"r2SCAN": -0.214, "PBEsol": -0.192, "RPBE": -0.177}, "agreement": "The methods agree on the sign. They span 0.037, or 19% of their mean size.", "sites": [{"height_ang": -0.6, "segregation_energy_eV": {"r2SCAN": -0.052}, "r2SCAN": {"neighbours_ang": "3 Pt at 1.940, 1 Pt at 1.954, 1 Pt at 2.925, 3 Pt at 3.201, 6 Pt at 3.322", "bader_charge_e": -0.73, "segregation_on_the_coarser_mesh_eV": -0.028}}, {"height_ang": 1.66, "segregation_energy_eV": {"r2SCAN": 0.052}, "r2SCAN": {"neighbours_ang": "3 Pt at 1.939, 1 Pt at 1.954, 1 Pt at 2.929, 3 Pt at 3.188, 6 Pt at 3.341", "bader_charge_e": -0.73, "segregation_on_the_coarser_mesh_eV": 0.07}}, {"height_ang": 2.85, "segregation_energy_eV": {"r2SCAN": -0.214, "PBEsol": -0.192, "RPBE": -0.177}, "r2SCAN": {"neighbours_ang": "4 Pt at 1.927, 3 Pt at 3.247, 6 Pt at 3.273, 3 Pt at 3.320", "bader_charge_e": -0.73, "segregation_on_the_coarser_mesh_eV": -0.19}}, {"height_ang": -4.03, "segregation_energy_eV": {"r2SCAN": -0.094}, "r2SCAN": {"neighbours_ang": "4 Pt at 1.923, 3 Pt at 3.241, 6 Pt at 3.276, 3 Pt at 3.307", "bader_charge_e": -0.73, "segregation_on_the_coarser_mesh_eV": -0.068}}, {"height_ang": -9.7, "role": "the reference", "stands_at_eV": 0.0, "r2SCAN": {"neighbours_ang": "4 Pt at 1.923, 3 Pt at 3.244, 6 Pt at 3.280, 3 Pt at 3.298", "bader_charge_e": -0.73}}], "relaxation_volume_at_the_reference_from_the_cell's_pressure_r2SCAN_ang3": 10.9, "clean_fault_r2SCAN": {"energy_mJ_per_m2": 336, "expansion_along_the_normal_ang": 0.08, "volume_for_each_site_ang3": 15.36}, "perfect_crystal_r2SCAN": {"space_group": "Fm-3m (225)", "unstrained_cell_to_which_the_indices_refer": {"a_ang": 3.942, "b_ang": 3.942, "c_ang": 3.942, "alpha": 90.0, "beta": 90.0, "gamma": 90.0}, "bulk_modulus_at_fixed_shape_and_sites_GPa": 271}, "structures_r2SCAN": {"about": "The atoms are those nearest the guest, in Å from it, with z along the fault's normal.", "cell_ang": [[8.361, -4.827, 0.0], [0.0, 9.655, 0.0], [0.0, 0.0, 25.116]], "at_a_height_of_2.85_ang": ["N 0.000 0.000 0.000", "Pt 0.000 0.000 -1.927", "Pt -1.564 -0.903 0.674", "Pt 0.000 1.806 0.674", "Pt 1.564 -0.903 0.674", "Pt 2.759 1.593 0.626", "Pt 0.000 -3.186 0.626", "Pt -2.759 1.593 0.626", "Pt 1.404 2.420 -1.698", "Pt 2.798 0.005 -1.698", "Pt -1.394 -2.426 -1.698", "Pt 1.394 -2.426 -1.698", "Pt -2.798 0.005 -1.698", "Pt -1.404 2.420 -1.698", "Pt -1.383 0.799 2.910", "Pt 0.000 -1.597 2.910", "Pt 1.383 0.799 2.910", "Pt -1.394 4.094 0.631", "Pt 2.849 -3.254 0.631", "Pt -2.841 -1.641 2.940", "Pt 2.841 -1.641 2.940", "Pt 0.000 3.281 2.940", "Pt -1.423 -0.821 -4.091", "Pt 0.000 1.643 -4.091", "Pt 1.423 -0.821 -4.091", "Pt -4.176 -2.411 -1.687", "Pt 0.000 4.822 -1.687", "Pt 4.176 -2.411 -1.687", "Pt 4.155 0.780 2.905", "Pt -2.753 3.209 2.905"], "at_the_reference": ["N 0.000 0.000 0.000", "Pt 1.567 0.905 -0.649", "Pt 0.000 -1.809 -0.649", "Pt -1.567 0.905 -0.649", "Pt 0.000 0.000 1.925", "Pt -2.763 -1.595 -0.585", "Pt 2.763 -1.595 -0.585", "Pt 0.000 3.191 -0.585", "Pt 1.399 2.418 1.718", "Pt 2.794 0.002 1.718", "Pt -1.395 -2.421 1.718", "Pt 1.395 -2.421 1.718", "Pt -2.794 0.002 1.718", "Pt -1.399 2.418 1.718", "Pt -1.386 -0.800 -2.883", "Pt 0.000 1.601 -2.883", "Pt 1.386 -0.800 -2.883", "Pt 1.396 -4.091 -0.590", "Pt -2.845 3.254 -0.590", "Pt -1.416 -0.818 4.059", "Pt 0.000 1.635 4.059", "Pt 1.416 -0.818 4.059", "Pt 2.845 1.643 -2.911", "Pt 0.000 -3.285 -2.911", "Pt -2.845 1.643 -2.911", "Pt -4.174 -2.410 1.706", "Pt 0.000 4.820 1.706", "Pt 4.174 -2.410 1.706", "Pt 4.157 -0.780 -2.875", "Pt -2.754 -3.210 -2.875"]}, "run_times": ["r²SCAN relaxation of the perfect crystal, in the DFT code (1 atoms): 16 s on 8 vCPUs (AMD EPYC).", "r²SCAN relaxation of a fault, with single points of it and of the perfect crystal, in the DFT code (11 atoms): 445 s on 16 vCPUs (AMD EPYC).", "a search of a guest's sites and forms on the learned potential PET-MAD (132 atoms): 31 s on 16 vCPUs (Intel Xeon).", "r²SCAN runs of the wide cell without a guest, in the DFT code, 2 runs (132 atoms): 93 to 540 s each on 16 vCPUs (AMD EPYC, Intel Xeon).", "r²SCAN relaxation and single point of a guest at one site, in the DFT code, 5 runs (133 atoms): 1,879 to 2,476 s each on 16 vCPUs (AMD EPYC).", "PBEsol search for the perfect crystal's volume, in the DFT code (1 atoms): 5 s on 8 vCPUs (AMD EPYC).", "PBEsol single points on r²SCAN's structures, in the DFT code, 2 runs (133 atoms): 515 to 780 s each on 16 vCPUs (AMD EPYC, Intel Xeon 6975P-C).", "RPBE search for the perfect crystal's volume, in the DFT code (1 atoms): 5 s on 8 vCPUs (AMD EPYC).", "RPBE single points on r²SCAN's structures, in the DFT code, 2 runs (133 atoms): 541 to 759 s each on 16 vCPUs (AMD EPYC, AMD EPYC 9755)."]}